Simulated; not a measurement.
{"formula": "LaAgAl3", "space_group": "I-4m2", "property": "Bader charges", "method": {"name": "r²SCAN, with Bader's analysis of the density", "program": "our DFT code", "known_error": "In our tests on over 100 crystals, our DFT code's and VASP's mean charges of an element differed by 0.01 e in the median, and by about 0.3 e at most, in perchlorates, where our DFT code's match a calculation with all the electrons."}, "notes": ["A Bader charge is not an oxidation state: in a salt it's usually smaller, and in an alloy it also counts how the atoms share the space.", "Our own script averages the atoms' charges, and gives any maximum of the density on a bond between two like atoms of a non-metal or metalloid to those atoms.", "Electrons between the atoms, as in an electride, count as an atom's unless the density has a maximum there."], "structure": {"cell": {"a": 4.349, "c": 11.179}, "sites": [["La", "2a", 0, 0, 0], ["Ag", "2c", 0, 0.5, 0.25], ["Al", "2d", 0, 0.5, 0.75], ["Al", "4e", 0, 0, 0.3847]], "relaxed_in": "r²SCAN", "starting_structure": "a guess, made by putting other elements into another crystal's structure, and relaxing or resizing it with learned potentials"}, "values": {"mean_charges_e": {"La": 1.4, "Ag": -1.38, "Al": 0.0}, "mean_basin_volumes_Å3": {"La": 23.7, "Ag": 26.1, "Al": 18.7}}, "ground_state": {"method": "r²SCAN", "program": "our DFT code", "energy_above_hull_meV_per_atom": 22, "magnetic_order": "none"}, "notes_on_the_results": {"notes": ["The remaining notes are on the crystal's structure and ground state.", "The crystal lies 22 meV per atom above another structure of this formula, one built by analogy with a form of PrAgAl₃, in space group I4mm."]}, "run_times": {"this_property": ["Our DFT code, r²SCAN single point with Bader charges (5 atoms, 864 k-points): 43 s on 4 vCPUs (Intel Xeon)."]}}